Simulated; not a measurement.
{"material": "Fm-3m ErAs(100) on Pbcn AlTaO₄(010)", "family": "metals on semiconductors and insulators", "design": {"substrate": "AlTaO4", "film": "ErAs", "fit": 1}, "method": "One abrupt interface between two stoichiometric slabs in vacuum, at 0 K, with the film strained to the substrate. Indices are on the axes of each space group's standard setting. Each crystal was relaxed beforehand in r²SCAN+rVV10 in VASP. The learned potential PET-MAD ranked its faces and endings, and with D3 chose the arrangement, and but for magnetic metals and some other magnets set the film's thinning and inner displacements and each slab's far face, which DFT holds as they are. r²SCAN+rVV10 in our DFT code (PAW, 480 eV, dipole correction) relaxed up to 6 Å on each side of the interface, and the same atoms of each slab alone, for up to three pairs of endings. The values are those of the pair with the highest work of separation less the cost of its two cuts, which is the potential's less what the bare slabs gain in DFT. Band edges are those of the unstrained bulk crystals in HSE06, plus any spin–orbit shift from r²SCAN in VASP, lined up by the atoms' potentials in each slab's middle, and followed to the interface along any field there.", "check_against_measurements": {"summary": "The barriers were compared with published measurements on 249 pairs, whatever face was measured and with a pair's two barriers related by its measured gap, and were 0.45 eV off for electrons and 0.53 for holes (root mean square), with the largest misses on wide gaps. Their differences between two substrates under one metal beat predicting none, though for electrons only narrowly without the gaps of over 5 eV, but those between two metals on one substrate didn't: they were 0.44 eV off against 0.38, though 70% of those measured at 0.2 eV or more had the right sign. The works were compared with those of 62 pairs, mostly from liquid drops on ceramics or glass and then raised by 28% (the median by which the solid metals' calculated surface energies exceed their liquids' measured surface tensions), and were 0.76 J/m² too high on average, most of all on nitrides, SiC and diamond, and their differences were worse than predicting none (1.04 against 0.54 J/m²). The dipole is unchecked. Where two metals' barriers were calculated to differ by 0.65 eV or more, the measured difference was typically a third of that, so a ranking of metals is the calculation's, and may not hold in real contacts. The 25 electron barriers that were calculated at 0.6 eV or less, with 1.5 eV or more for holes, were 0.5 eV too low on average. About a fifth of the library was added after this comparison: most of its magnets, ordered alloys and semimetals, every crystal of over 24 atoms, and those with Pr, Nd or a noble gas. Eleven electron barriers with those metals, seven of them Cr's, were then 0.77 eV off, or 0.43 without Cr on BN, which was 2.2 eV too low. Three more were stopped unfinished.", "properties": {"electron barrier": {"bar": "missed, with an error in a change of substrate of 0.63 eV, against a bar of 0.40 and 1.31 for predicting no change", "least_change_taken_as_resolved": "0.65 eV"}, "hole barrier": {"bar": "missed, with an error in a change of substrate of 0.80 eV, against a bar of 0.40 and 1.71 for predicting no change", "least_change_taken_as_resolved": "0.8 eV"}}, "failed": {"a barrier's change between two metals on one substrate": "an error of 0.44 eV, against a bar of 0.40 and 0.38 for predicting no change", "work of separation": "an error in a change of 1.04 J/m², against a bar of 0.45 and 0.54 for predicting no change"}}, "known_limit": "Against measurements of liquid metals on crystals with a gap, this method's works of separation did worse than predicting no change. They are those of ideal, clean faces, and can be many times the measured ones, above all on diamond, SiC and nitrides. Where our DFT code holds a lanthanide's 4f shell in the core, it uses pslibrary's PAW files with an added f projector. That projector was set by agreement with VASP, so a repeat in VASP isn't wholly independent.", "warnings": ["The 4f electrons of Er are held in the core, as for a trivalent atom, by pslibrary's PAW files with an added f projector that was set by agreement with VASP.", "Nothing tests how far the two crystals would react in time, or whether this interface could be grown. Other faces, endings or oxygen contents can give very different values."], "caution": "Some of these results are doubtful; see the notes after them.", "substrate": {"formula": "AlTaO4", "space_group": "Pbcn", "lattice_lengths_A": [4.462, 11.259, 4.749], "face": "(010)", "cells_in_the_ending": 1, "outer_planes_before_relaxing": "AlO₂, TaO₂ at 1.4 Å, TaO₂ at 2.9 Å", "on_the_relaxed_bare_face": "each element's outermost atom lies at a depth of 0.0 Å for O, 0.4 Å for Al and 1.2 Å for Ta", "hse06_gap_eV": 4.98, "r2scan_rvv10_gap_without_spin_orbit_coupling_eV": 3.94, "spin_orbit_coupling_included": true, "bare_ionisation_energy_eV": 7.73, "bare_electron_affinity_eV": 2.75}, "film": {"formula": "ErAs", "space_group": "Fm-3m", "lattice_lengths_A": [5.739, 5.739, 5.739], "face": "(100)", "cells_in_the_ending": 1, "outer_planes_before_relaxing": "ErAs, ErAs at 2.9 Å", "on_the_relaxed_bare_face": "each element's outermost atom lies at a depth of 0.0 Å for As and 0.2 Å for Er", "note": "The lattice lengths are the unstrained crystal's, and the bare levels the strained film's.", "bare_work_function_eV": 4.05}, "fit": "5 cells of ErAs(100) on 4 of AlTaO₄(010), with [031] along [100], in 84.8 Å² and 242 atoms; the film is strained by +4.7% and −1.6% in the plane and −0.2% along its normal", "values": {"electron_barrier_eV": 0.79, "hole_barrier_eV": 4.2, "work_of_separation_J_per_m2": 0.87, "shortest_distance_across_A": 2.35, "interface_dipole_eV": 0.51}, "standard_errors": {}, "definitions": {"electron_barrier_eV": "The substrate's conduction edge less the Fermi level.", "hole_barrier_eV": "The Fermi level less the substrate's valence edge.", "work_of_separation_J_per_m2": "The energy to part the interface into two relaxed slabs, with the film still strained.", "shortest_distance_across_A": "The shortest distance between an atom of the substrate and one of the film.", "interface_dipole_eV": "How far joining raises the film's levels against the substrate's, from where a common vacuum level puts them."}, "search": ["the learned potential PET-MAD, with D3's dispersion, relaxed 32 placings, and has a work of separation of 0.97 J/m² for this one", "AlTaO₄ ends, before relaxing and in one cell of its face, in AlO₂, TaO₂ at 1.4 Å, TaO₂ at 2.9 Å", "ErAs ends, before relaxing and in one cell of its face, in ErAs, ErAs at 2.9 Å", "the potential has no spin, and was given Y in place of Er"], "other_endings": [], "bonding": "shortest distance across 2.35 Å (Er–O, the film's atom first); contacts within 1.17 times their covalent radii and 0.7 Å of both atoms' shortest: Er–O 8.3 per nm² at 2.35–2.75 Å, As–Al 2.4 per nm² at 2.56–2.64 Å, Er–Al 2.4 per nm² at 3.04–3.05 Å", "structure": {"cell_A": [[8.925, 0.0, 0.0], [0.0, 9.498, 0.0], [0.0, 0.0, 50.4]], "symbols": "O O Al Ta O O O O Ta Al O O O O Al Ta O O O O Ta Al O O O O Al Ta O O O O Ta Al O O O O Al Ta O O O O Ta Al O O O O Al Ta O O O O Ta Al O O O O Al Ta O O O O Ta Al O O O O Al Ta O O O O Ta Al O O O O Al Ta O O O O Ta Al O O O O Al Ta O O O O Ta Al O O O O Al Ta O O O O Ta Al O O O O Al Ta O O O O Ta Al O O O O Al Ta O O O O Ta Al O O O O Al Ta O O O O Ta Al O O O O Al Ta O O O O Ta Al O O O O Al Ta O O O O Ta Al O O O O Al Ta O O O O Ta Al O O Er As Er As Er As Er As Er As Er As Er As Er As Er As Er As Er As Er As Er As Er As Er As Er As Er As Er As Er As Er As Er As Er As Er As Er As Er As", "substrate_atoms": 192, "positions_from_the_learned_potential_A": [[1.18, 4.62, 7.52], [3.28, 2.5, 7.52], [0.0, 1.19, 7.89], [2.23, 3.56, 8.71], [0.96, 2.09, 9.06], [3.5, 0.29, 9.07], [1.24, 4.4, 10.44], [3.22, 2.72, 10.44], [8.92, 1.19, 10.75], [2.23, 3.56, 11.81], [1.19, 2.02, 11.95], [3.27, 0.36, 11.95], [3.27, 2.74, 13.23], [1.19, 4.39, 13.23], [2.23, 1.19, 13.32], [0.0, 3.56, 14.48], [3.24, 0.39, 14.69], [1.22, 1.99, 14.69], [3.45, 2.76, 16.11], [1.01, 4.36, 16.11], [2.23, 1.19, 16.32], [0.0, 3.56, 17.49], [3.42, 0.36, 17.57], [1.04, 2.01, 17.57], [1.04, 4.39, 18.86], [3.42, 2.74, 18.86], [0.0, 1.19, 18.95], [2.23, 3.56, 20.11], [1.01, 1.99, 20.32], [3.45, 0.39, 20.32], [1.22, 4.36, 21.74], [3.24, 2.76, 21.74], [0.0, 1.19, 21.95], [2.23, 3.56, 23.12], [1.19, 2.01, 23.2], [3.27, 0.36, 23.2], [3.26, 2.73, 24.51], [1.19, 4.39, 24.49], [2.23, 1.2, 24.59], [0.02, 3.54, 25.69], [3.22, 0.4, 26.03], [1.23, 2.02, 26.01], [3.44, 2.73, 27.39], [0.84, 4.51, 27.39], [2.21, 1.25, 27.73], [8.77, 3.58, 28.59], [3.4, 0.32, 28.86], [1.18, 2.42, 28.99], [1.18, 9.37, 7.52], [3.28, 7.25, 7.52], [0.0, 5.94, 7.89], [2.23, 8.31, 8.71], [0.96, 6.83, 9.06], [3.5, 5.04, 9.07], [1.24, 9.15, 10.44], [3.22, 7.47, 10.44], [8.92, 5.94, 10.75], [2.23, 8.31, 11.81], [1.19, 6.77, 11.95], [3.27, 5.1, 11.95], [3.27, 7.49, 13.23], [1.19, 9.13, 13.23], [2.23, 5.94, 13.32], [0.0, 8.31, 14.48], [3.24, 5.14, 14.69], [1.22, 6.74, 14.69], [3.45, 7.51, 16.11], [1.01, 9.11, 16.11], [2.23, 5.94, 16.32], [0.0, 8.31, 17.49], [3.42, 5.11, 17.57], [1.04, 6.76, 17.57], [1.04, 9.13, 18.86], [3.42, 7.49, 18.86], [0.0, 5.94, 18.95], [2.23, 8.31, 20.11], [1.01, 6.74, 20.32], [3.45, 5.14, 20.32], [1.22, 9.11, 21.74], [3.24, 7.51, 21.74], [0.0, 5.94, 21.95], [2.23, 8.31, 23.12], [1.19, 6.76, 23.2], [3.27, 5.11, 23.2], [3.28, 7.5, 24.5], [1.19, 9.15, 24.52], [2.25, 5.94, 24.54], [8.92, 8.33, 25.72], [3.23, 5.13, 25.94], [1.24, 6.8, 25.91], [3.56, 7.51, 27.39], [0.96, 9.24, 27.45], [2.22, 5.98, 27.53], [0.1, 8.23, 28.69], [3.3, 5.04, 28.65], [1.49, 7.09, 28.95], [5.64, 4.62, 7.52], [7.75, 2.5, 7.52], [4.46, 1.19, 7.89], [6.69, 3.56, 8.71], [5.43, 2.09, 9.06], [7.96, 0.29, 9.07], [5.7, 4.4, 10.44], [7.69, 2.72, 10.44], [4.46, 1.19, 10.75], [6.69, 3.56, 11.81], [5.65, 2.02, 11.95], [7.74, 0.36, 11.95], [7.73, 2.74, 13.23], [5.66, 4.39, 13.23], [6.69, 1.19, 13.32], [4.46, 3.56, 14.48], [7.7, 0.39, 14.69], [5.68, 1.99, 14.69], [7.91, 2.76, 16.11], [5.47, 4.36, 16.11], [6.69, 1.19, 16.32], [4.46, 3.56, 17.49], [7.89, 0.36, 17.57], [5.5, 2.01, 17.57], [5.5, 4.39, 18.86], [7.89, 2.74, 18.86], [4.46, 1.19, 18.95], [6.69, 3.56, 20.11], [5.47, 1.99, 20.32], [7.91, 0.39, 20.32], [5.68, 4.36, 21.74], [7.7, 2.76, 21.74], [4.46, 1.19, 21.95], [6.69, 3.56, 23.12], [5.66, 2.01, 23.2], [7.73, 0.36, 23.2], [7.72, 2.72, 24.51], [5.65, 4.37, 24.5], [6.68, 1.18, 24.59], [4.48, 3.54, 25.72], [7.68, 0.35, 26.03], [5.68, 1.96, 26.02], [7.92, 2.63, 27.38], [5.43, 4.34, 27.37], [6.69, 1.13, 27.71], [4.38, 3.61, 28.65], [7.75, 0.05, 29.01], [5.49, 2.06, 28.88], [5.64, 9.37, 7.52], [7.75, 7.25, 7.52], [4.46, 5.94, 7.89], [6.69, 8.31, 8.71], [5.43, 6.83, 9.06], [7.96, 5.04, 9.07], [5.7, 9.15, 10.44], [7.69, 7.47, 10.44], [4.46, 5.94, 10.75], [6.69, 8.31, 11.81], [5.65, 6.77, 11.95], [7.74, 5.1, 11.95], [7.73, 7.49, 13.23], [5.66, 9.13, 13.23], [6.69, 5.94, 13.32], [4.46, 8.31, 14.48], [7.7, 5.14, 14.69], [5.68, 6.74, 14.69], [7.91, 7.51, 16.11], [5.47, 9.11, 16.11], [6.69, 5.94, 16.32], [4.46, 8.31, 17.49], [7.89, 5.11, 17.57], [5.5, 6.76, 17.57], [5.5, 9.13, 18.86], [7.89, 7.49, 18.86], [4.46, 5.94, 18.95], [6.69, 8.31, 20.11], [5.47, 6.74, 20.32], [7.91, 5.14, 20.32], [5.68, 9.11, 21.74], [7.7, 7.51, 21.74], [4.46, 5.94, 21.95], [6.69, 8.31, 23.12], [5.66, 6.76, 23.2], [7.73, 5.11, 23.2], [7.74, 7.49, 24.51], [5.66, 9.13, 24.53], [6.69, 5.94, 24.53], [4.41, 8.35, 25.74], [7.68, 5.09, 25.91], [5.71, 6.75, 25.96], [8.07, 7.36, 27.44], [5.51, 9.1, 27.43], [6.7, 5.91, 27.5], [4.57, 8.26, 28.72], [7.58, 4.88, 28.91], [5.64, 6.7, 28.85], [2.66, 7.18, 42.73], [1.77, 0.53, 42.88], [1.77, 0.53, 39.94], [2.66, 7.18, 39.91], [2.66, 7.18, 37.03], [1.77, 0.53, 37.03], [1.78, 0.48, 34.18], [2.65, 7.11, 34.11], [2.45, 7.07, 31.15], [1.73, 0.32, 31.4], [4.45, 1.48, 42.73], [3.56, 4.33, 42.88], [3.55, 4.33, 39.94], [4.45, 1.48, 39.91], [4.45, 1.48, 37.03], [3.55, 4.33, 37.03], [3.61, 4.28, 34.11], [4.46, 1.47, 34.1], [4.47, 1.37, 30.97], [3.74, 4.13, 31.2], [8.02, 9.08, 42.73], [7.13, 2.43, 42.88], [7.12, 2.43, 39.94], [8.02, 9.08, 39.91], [8.02, 9.08, 37.03], [7.12, 2.43, 37.03], [7.13, 2.5, 34.11], [7.96, 9.14, 34.21], [7.88, 9.34, 31.35], [7.28, 2.64, 31.28], [0.88, 3.38, 42.73], [8.91, 6.23, 42.88], [8.91, 6.23, 39.94], [0.88, 3.38, 39.91], [0.88, 3.38, 37.03], [8.91, 6.23, 37.03], [8.87, 6.27, 34.12], [0.92, 3.39, 34.16], [1.11, 2.99, 31.33], [8.72, 6.6, 31.34], [6.23, 5.28, 42.73], [5.34, 8.13, 42.88], [5.34, 8.13, 39.94], [6.23, 5.28, 39.91], [6.23, 5.28, 37.03], [5.34, 8.13, 37.03], [5.29, 8.14, 34.12], [6.22, 5.32, 34.09], [6.34, 5.44, 30.85], [5.16, 8.18, 31.21]], "relaxed_positions_A": [[1.18, 4.62, 7.52], [3.28, 2.5, 7.52], [0.0, 1.19, 7.89], [2.23, 3.56, 8.71], [0.96, 2.09, 9.06], [3.5, 0.29, 9.07], [1.24, 4.4, 10.44], [3.22, 2.72, 10.44], [8.92, 1.19, 10.75], [2.23, 3.56, 11.81], [1.19, 2.02, 11.95], [3.27, 0.36, 11.95], [3.27, 2.74, 13.23], [1.19, 4.39, 13.23], [2.23, 1.19, 13.32], [0.0, 3.56, 14.48], [3.24, 0.39, 14.69], [1.22, 1.99, 14.69], [3.45, 2.76, 16.11], [1.01, 4.36, 16.11], [2.23, 1.19, 16.32], [0.0, 3.56, 17.49], [3.42, 0.36, 17.57], [1.04, 2.01, 17.57], [1.04, 4.39, 18.86], [3.42, 2.74, 18.86], [0.0, 1.19, 18.95], [2.23, 3.56, 20.11], [1.01, 1.99, 20.32], [3.45, 0.39, 20.32], [1.22, 4.36, 21.74], [3.24, 2.76, 21.74], [0.0, 1.19, 21.95], [2.23, 3.56, 23.12], [1.19, 2.01, 23.2], [3.27, 0.36, 23.2], [3.26, 2.73, 24.48], [1.18, 4.38, 24.48], [2.23, 1.2, 24.62], [0.01, 3.56, 25.72], [3.22, 0.39, 25.99], [1.22, 2.02, 26.0], [3.46, 2.72, 27.35], [0.8, 4.51, 27.43], [2.19, 1.25, 27.73], [8.71, 3.55, 28.67], [3.38, 0.29, 28.81], [1.21, 2.41, 28.97], [1.18, 9.37, 7.52], [3.28, 7.25, 7.52], [0.0, 5.94, 7.89], [2.23, 8.31, 8.71], [0.96, 6.83, 9.06], [3.5, 5.04, 9.07], [1.24, 9.15, 10.44], [3.22, 7.47, 10.44], [8.92, 5.94, 10.75], [2.23, 8.31, 11.81], [1.19, 6.77, 11.95], [3.27, 5.1, 11.95], [3.27, 7.49, 13.23], [1.19, 9.13, 13.23], [2.23, 5.94, 13.32], [0.0, 8.31, 14.48], [3.24, 5.14, 14.69], [1.22, 6.74, 14.69], [3.45, 7.51, 16.11], [1.01, 9.11, 16.11], [2.23, 5.94, 16.32], [0.0, 8.31, 17.49], [3.42, 5.11, 17.57], [1.04, 6.76, 17.57], [1.04, 9.13, 18.86], [3.42, 7.49, 18.86], [0.0, 5.94, 18.95], [2.23, 8.31, 20.11], [1.01, 6.74, 20.32], [3.45, 5.14, 20.32], [1.22, 9.11, 21.74], [3.24, 7.51, 21.74], [0.0, 5.94, 21.95], [2.23, 8.31, 23.12], [1.19, 6.76, 23.2], [3.27, 5.11, 23.2], [3.28, 7.49, 24.47], [1.19, 9.15, 24.51], [2.24, 5.94, 24.57], [8.92, 8.33, 25.74], [3.23, 5.12, 25.92], [1.24, 6.78, 25.9], [3.56, 7.5, 27.35], [0.96, 9.22, 27.44], [2.2, 5.96, 27.55], [0.13, 8.21, 28.74], [3.29, 4.99, 28.6], [1.56, 7.1, 28.97], [5.64, 4.62, 7.52], [7.75, 2.5, 7.52], [4.46, 1.19, 7.89], [6.69, 3.56, 8.71], [5.43, 2.09, 9.06], [7.96, 0.29, 9.07], [5.7, 4.4, 10.44], [7.69, 2.72, 10.44], [4.46, 1.19, 10.75], [6.69, 3.56, 11.81], [5.65, 2.02, 11.95], [7.74, 0.36, 11.95], [7.73, 2.74, 13.23], [5.66, 4.39, 13.23], [6.69, 1.19, 13.32], [4.46, 3.56, 14.48], [7.7, 0.39, 14.69], [5.68, 1.99, 14.69], [7.91, 2.76, 16.11], [5.47, 4.36, 16.11], [6.69, 1.19, 16.32], [4.46, 3.56, 17.49], [7.89, 0.36, 17.57], [5.5, 2.01, 17.57], [5.5, 4.39, 18.86], [7.89, 2.74, 18.86], [4.46, 1.19, 18.95], [6.69, 3.56, 20.11], [5.47, 1.99, 20.32], [7.91, 0.39, 20.32], [5.68, 4.36, 21.74], [7.7, 2.76, 21.74], [4.46, 1.19, 21.95], [6.69, 3.56, 23.12], [5.66, 2.01, 23.2], [7.73, 0.36, 23.2], [7.73, 2.72, 24.5], [5.65, 4.38, 24.47], [6.68, 1.18, 24.62], [4.48, 3.54, 25.72], [7.68, 0.35, 26.01], [5.68, 1.96, 26.0], [7.91, 2.64, 27.38], [5.44, 4.34, 27.35], [6.69, 1.12, 27.73], [4.4, 3.58, 28.64], [7.76, 0.08, 28.98], [5.49, 2.05, 28.88], [5.64, 9.37, 7.52], [7.75, 7.25, 7.52], [4.46, 5.94, 7.89], [6.69, 8.31, 8.71], [5.43, 6.83, 9.06], [7.96, 5.04, 9.07], [5.7, 9.15, 10.44], [7.69, 7.47, 10.44], [4.46, 5.94, 10.75], [6.69, 8.31, 11.81], [5.65, 6.77, 11.95], [7.74, 5.1, 11.95], [7.73, 7.49, 13.23], [5.66, 9.13, 13.23], [6.69, 5.94, 13.32], [4.46, 8.31, 14.48], [7.7, 5.14, 14.69], [5.68, 6.74, 14.69], [7.91, 7.51, 16.11], [5.47, 9.11, 16.11], [6.69, 5.94, 16.32], [4.46, 8.31, 17.49], [7.89, 5.11, 17.57], [5.5, 6.76, 17.57], [5.5, 9.13, 18.86], [7.89, 7.49, 18.86], [4.46, 5.94, 18.95], [6.69, 8.31, 20.11], [5.47, 6.74, 20.32], [7.91, 5.14, 20.32], [5.68, 9.11, 21.74], [7.7, 7.51, 21.74], [4.46, 5.94, 21.95], [6.69, 8.31, 23.12], [5.66, 6.76, 23.2], [7.73, 5.11, 23.2], [7.75, 7.49, 24.5], [5.66, 9.13, 24.5], [6.68, 5.94, 24.56], [4.42, 8.35, 25.73], [7.68, 5.1, 25.91], [5.71, 6.75, 25.94], [8.09, 7.36, 27.45], [5.5, 9.1, 27.4], [6.69, 5.92, 27.53], [4.54, 8.28, 28.69], [7.53, 4.89, 28.92], [5.6, 6.73, 28.81], [2.72, 7.24, 42.59], [1.82, 0.59, 42.74], [1.82, 0.59, 39.8], [2.71, 7.24, 39.77], [2.72, 7.24, 36.89], [1.82, 0.6, 36.89], [1.84, 0.54, 34.1], [2.7, 7.17, 34.02], [2.5, 7.17, 31.17], [1.78, 0.38, 31.34], [4.5, 1.54, 42.59], [3.61, 4.39, 42.74], [3.61, 4.39, 39.8], [4.5, 1.54, 39.77], [4.5, 1.54, 36.89], [3.61, 4.39, 36.89], [3.67, 4.35, 34.04], [4.53, 1.52, 33.99], [4.54, 1.44, 31.02], [3.79, 4.17, 31.14], [8.07, 9.14, 42.59], [7.18, 2.49, 42.74], [7.18, 2.49, 39.8], [8.07, 9.14, 39.77], [8.07, 9.14, 36.89], [7.18, 2.49, 36.89], [7.2, 2.57, 34.02], [8.01, 9.2, 34.11], [7.93, 9.37, 31.32], [7.39, 2.69, 31.16], [0.93, 3.44, 42.59], [8.96, 6.29, 42.74], [8.96, 6.29, 39.8], [0.93, 3.44, 39.77], [0.93, 3.44, 36.89], [8.96, 6.29, 36.89], [8.92, 6.33, 34.03], [0.98, 3.45, 34.06], [1.2, 3.03, 31.31], [8.76, 6.68, 31.23], [6.29, 5.34, 42.59], [5.39, 8.19, 42.74], [5.39, 8.19, 39.8], [6.28, 5.34, 39.77], [6.29, 5.34, 36.89], [5.39, 8.19, 36.89], [5.36, 8.19, 34.05], [6.28, 5.38, 33.97], [6.36, 5.5, 30.88], [5.19, 8.24, 31.16]], "largest_force_eV_per_A": 0.055}, "notes_on_the_results": {"warnings": ["ErAs has few states at its Fermi level, which its faces, strain or doping can therefore move, and it's calculated without spin–orbit coupling."]}, "run_times": ["structure search with the learned potential PET-MAD and D3 (242 atoms): 638 s on 16 vCPUs (AMD EPYC).", "r²SCAN+rVV10 potentials and edges of a bulk crystal in our DFT code (24 atoms): 7 s on 16 vCPUs (AMD EPYC).", "HSE06 band edges of a bulk crystal in our DFT code (24 atoms): 12 s on 60 vCPUs (AMD EPYC).", "r²SCAN+rVV10 relaxation of a slab in our DFT code, 4 runs (50 to 242 atoms): 51 to 3,693 s each on 16 vCPUs (AMD EPYC, Intel Xeon).", "r²SCAN+rVV10 single point of a slab in our DFT code, 2 runs (192 to 242 atoms): 146 to 449 s each on 60 vCPUs (Intel Xeon).", "r²SCAN+rVV10 single point of a slab in our DFT code (50 atoms): 57 s on 16 vCPUs (AMD EPYC)."]}